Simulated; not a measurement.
{"series": "Selective deposition: Hf(NMe₂)₄ [tetrakis(dimethylamido)hafnium] on a layer of Si(nBu)(OH)₃ [butyltrihydroxysilane] on each surface", "what_changes": "the surface", "about": "These values are gathered from the members' own records, and the series may have further members that aren't given here. A pair of members is compared in the methods that have both. The methods disagree on it if two put it in opposite orders, each by more than any stated margin, and it's otherwise too close to tell if one is within that margin. Signs are counted likewise. A percentage is null where the mean size is within the margin. Agreement between methods doesn't show that they're right.", "quantities": [{"quantity": "the whole precursor's adsorption energy on the full layer, in eV", "methods_and_checks": ["Plane-wave PAW DFT on slabs in the DFT code. Learned potentials proposed the structures, r²SCAN+rVV10 converged them, and any other method is a single point on those. Energies have no zero-point terms. Each member has the fastest of its searched reactions, by transition-state theory at 250 °C and 10 Pa, so the sort can change along the series. A product can fall back until its by-product leaves, or until a further step uses it up, which is assumed to take a second. An H atom that splits off an arriving molecule on a metal is assumed not to return. The layer is one packing in a small periodic cell, on an ideal slab, and a missing molecule repeats in every cell. A real layer has a range of gaps, and boundaries and dirt, and can spread aside to make room. A co-reactant can also change it, as by hydrolysing a silane's remaining ligands. So these numbers don't say whether a real film grows. No barrier in a layer has been checked against a measurement. Forty cases on layers were searched again, from another seed and with twice the effort. In r²SCAN+rVV10, 76 bound states moved by 0.06 eV on average (5% of the binding), and three were lower by 0.2 to 0.9 eV. 126 reactions' tops moved by 0.15 eV (13% of their mean distance from the gas's level): 12 were lower by 0.2 to 1.3 eV, and 14 higher by 0.2 to 1.0. So the fastest rate at 250 °C moved over a hundredfold on 17 of 75 faces. Both searches share their potentials and their rules for sites, and can miss the same path. These are calculated steps on ideal slabs, and no forecast of whether or where a film grows, even where the methods agree. A rule that we built on such steps called 22 of 50 published cases of selective deposition rightly (44%), where always saying “no selectivity” gets 25."], "members": [{"member": "amorphous HfO₂ with 6.7 OH per nm²", "r²SCAN+rVV10": -0.75, "rev-vdW-DF2": -0.67, "optB88-vdW": -1.0, "HSE06-D3(BJ)": -0.74, "ωB97M-V": -0.83}, {"member": "amorphous SiO₂ with 4.1 OH per nm²", "r²SCAN+rVV10": -1.4, "rev-vdW-DF2": -1.2, "optB88-vdW": -1.65, "HSE06-D3(BJ)": -1.29, "ωB97M-V": -1.58}, {"member": "amorphous Si₃N₄ with 4.3 NH₂ and 4.3 NH per nm²", "r²SCAN+rVV10": -0.8, "rev-vdW-DF2": -0.67, "optB88-vdW": -1.08, "HSE06-D3(BJ)": -0.78, "ωB97M-V": -0.93}, {"member": "bare Ru(0001)", "r²SCAN+rVV10": -0.67, "rev-vdW-DF2": -0.58, "optB88-vdW": -0.87}, {"member": "bare W(110)", "r²SCAN+rVV10": -0.58, "rev-vdW-DF2": -0.49, "optB88-vdW": -0.77}]}, {"quantity": "the energy of the fastest reaction's top on the full layer, from the reactants, in eV", "methods_and_checks": ["Plane-wave PAW DFT on slabs in the DFT code. Learned potentials proposed the structures, r²SCAN+rVV10 converged them, and any other method is a single point on those. Energies have no zero-point terms. Each member has the fastest of its searched reactions, by transition-state theory at 250 °C and 10 Pa, so the sort can change along the series. A product can fall back until its by-product leaves, or until a further step uses it up, which is assumed to take a second. An H atom that splits off an arriving molecule on a metal is assumed not to return. The layer is one packing in a small periodic cell, on an ideal slab, and a missing molecule repeats in every cell. A real layer has a range of gaps, and boundaries and dirt, and can spread aside to make room. A co-reactant can also change it, as by hydrolysing a silane's remaining ligands. So these numbers don't say whether a real film grows. No barrier in a layer has been checked against a measurement. Forty cases on layers were searched again, from another seed and with twice the effort. In r²SCAN+rVV10, 76 bound states moved by 0.06 eV on average (5% of the binding), and three were lower by 0.2 to 0.9 eV. 126 reactions' tops moved by 0.15 eV (13% of their mean distance from the gas's level): 12 were lower by 0.2 to 1.3 eV, and 14 higher by 0.2 to 1.0. So the fastest rate at 250 °C moved over a hundredfold on 17 of 75 faces. Both searches share their potentials and their rules for sites, and can miss the same path. These are calculated steps on ideal slabs, and no forecast of whether or where a film grows, even where the methods agree. A rule that we built on such steps called 22 of 50 published cases of selective deposition rightly (44%), where always saying “no selectivity” gets 25."], "members": [{"member": "amorphous HfO₂ with 6.7 OH per nm²", "note": "[C₄H₁₀O₃Si]H* + Hf(NMe₂)₄ → [C₄H₁₀O₃Si]Hf(NMe₂)₃* + HNMe₂, where the inhibitor's group is in square brackets.", "r²SCAN+rVV10": -0.53, "rev-vdW-DF2": -0.29, "optB88-vdW": -0.76, "HSE06-D3(BJ)": -0.44, "ωB97M-V": -0.62}, {"member": "amorphous SiO₂ with 4.1 OH per nm²", "note": "[C₄H₁₀O₂Si]H* + Hf(NMe₂)₄ → [C₄H₁₀O₂Si]Hf(NMe₂)₃* + HNMe₂, where the inhibitor's group is in square brackets. It's taken to have no barrier, which DFT didn't test."}, {"member": "amorphous Si₃N₄ with 4.3 NH₂ and 4.3 NH per nm²", "note": "[C₄H₁₀O₃Si]H* + Hf(NMe₂)₄ → [C₄H₁₀O₃Si]Hf(NMe₂)₃* + HNMe₂, where the inhibitor's group is in square brackets.", "r²SCAN+rVV10": -0.3, "rev-vdW-DF2": 0.04, "optB88-vdW": -0.43, "HSE06-D3(BJ)": -0.07, "ωB97M-V": -0.4}, {"member": "bare Ru(0001)", "note": "[C₄H₁₁O₃Si]H* + Hf(NMe₂)₄ → [C₄H₁₁O₃Si]Hf(NMe₂)₃* + HNMe₂, where the inhibitor's group is in square brackets. Its product has no bond to the surface, and may desorb.", "r²SCAN+rVV10": 0.94, "rev-vdW-DF2": 1.18, "optB88-vdW": 0.73}, {"member": "bare W(110)", "note": "[C₄H₁₁O₃Si]H* + Hf(NMe₂)₄ → [C₄H₁₁O₃Si]Hf(NMe₂)₃* + HNMe₂, where the inhibitor's group is in square brackets. Its top is a constrained structure, and no saddle.", "rev-vdW-DF2": 3.53, "optB88-vdW": 3.1}]}, {"quantity": "the whole precursor's adsorption energy on the layer with one molecule missing, in eV", "methods_and_checks": ["Plane-wave PAW DFT on slabs in the DFT code. Learned potentials proposed the structures, r²SCAN+rVV10 converged them, and any other method is a single point on those. Energies have no zero-point terms. Each member has the fastest of its searched reactions, by transition-state theory at 250 °C and 10 Pa, so the sort can change along the series. A product can fall back until its by-product leaves, or until a further step uses it up, which is assumed to take a second. An H atom that splits off an arriving molecule on a metal is assumed not to return. The layer is one packing in a small periodic cell, on an ideal slab, and a missing molecule repeats in every cell. A real layer has a range of gaps, and boundaries and dirt, and can spread aside to make room. A co-reactant can also change it, as by hydrolysing a silane's remaining ligands. So these numbers don't say whether a real film grows. No barrier in a layer has been checked against a measurement. Forty cases on layers were searched again, from another seed and with twice the effort. In r²SCAN+rVV10, 76 bound states moved by 0.06 eV on average (5% of the binding), and three were lower by 0.2 to 0.9 eV. 126 reactions' tops moved by 0.15 eV (13% of their mean distance from the gas's level): 12 were lower by 0.2 to 1.3 eV, and 14 higher by 0.2 to 1.0. So the fastest rate at 250 °C moved over a hundredfold on 17 of 75 faces. Both searches share their potentials and their rules for sites, and can miss the same path. These are calculated steps on ideal slabs, and no forecast of whether or where a film grows, even where the methods agree. A rule that we built on such steps called 22 of 50 published cases of selective deposition rightly (44%), where always saying “no selectivity” gets 25."], "members": [{"member": "amorphous HfO₂ with 6.7 OH per nm²", "r²SCAN+rVV10": -0.99, "rev-vdW-DF2": -0.88, "optB88-vdW": -1.23, "HSE06-D3(BJ)": -0.98, "ωB97M-V": -1.05}, {"member": "amorphous SiO₂ with 4.1 OH per nm²", "note": "The full layer's own pose binds less well without the missing molecule.", "r²SCAN+rVV10": -1.12, "rev-vdW-DF2": -0.93, "optB88-vdW": -1.26, "HSE06-D3(BJ)": -1.03, "ωB97M-V": -1.26}, {"member": "amorphous Si₃N₄ with 4.3 NH₂ and 4.3 NH per nm²", "r²SCAN+rVV10": -1.27, "rev-vdW-DF2": -1.2, "optB88-vdW": -1.67, "HSE06-D3(BJ)": -1.27, "ωB97M-V": -1.36}, {"member": "bare Ru(0001)", "r²SCAN+rVV10": -0.63, "rev-vdW-DF2": -0.53, "optB88-vdW": -0.84}, {"member": "bare W(110)", "r²SCAN+rVV10": -0.61, "rev-vdW-DF2": -0.54, "optB88-vdW": -0.83}]}, {"quantity": "the energy of the fastest reaction's top on the layer with one molecule missing, from the reactants, in eV", "methods_and_checks": ["Plane-wave PAW DFT on slabs in the DFT code. Learned potentials proposed the structures, r²SCAN+rVV10 converged them, and any other method is a single point on those. Energies have no zero-point terms. Each member has the fastest of its searched reactions, by transition-state theory at 250 °C and 10 Pa, so the sort can change along the series. A product can fall back until its by-product leaves, or until a further step uses it up, which is assumed to take a second. An H atom that splits off an arriving molecule on a metal is assumed not to return. The layer is one packing in a small periodic cell, on an ideal slab, and a missing molecule repeats in every cell. A real layer has a range of gaps, and boundaries and dirt, and can spread aside to make room. A co-reactant can also change it, as by hydrolysing a silane's remaining ligands. So these numbers don't say whether a real film grows. No barrier in a layer has been checked against a measurement. Forty cases on layers were searched again, from another seed and with twice the effort. In r²SCAN+rVV10, 76 bound states moved by 0.06 eV on average (5% of the binding), and three were lower by 0.2 to 0.9 eV. 126 reactions' tops moved by 0.15 eV (13% of their mean distance from the gas's level): 12 were lower by 0.2 to 1.3 eV, and 14 higher by 0.2 to 1.0. So the fastest rate at 250 °C moved over a hundredfold on 17 of 75 faces. Both searches share their potentials and their rules for sites, and can miss the same path. These are calculated steps on ideal slabs, and no forecast of whether or where a film grows, even where the methods agree. A rule that we built on such steps called 22 of 50 published cases of selective deposition rightly (44%), where always saying “no selectivity” gets 25."], "members": [{"member": "amorphous HfO₂ with 6.7 OH per nm²", "note": "[C₄H₁₀O₃Si]H* + Hf(NMe₂)₄ → [C₄H₁₀O₃Si]Hf(NMe₂)₃* + HNMe₂, where the inhibitor's group is in square brackets.", "r²SCAN+rVV10": -0.83, "rev-vdW-DF2": -0.65, "optB88-vdW": -1.09, "HSE06-D3(BJ)": -0.78, "ωB97M-V": -0.94}, {"member": "amorphous SiO₂ with 4.1 OH per nm²", "note": "O–H* + Hf(NMe₂)₄ → O–Hf(NMe₂)₃* + HNMe₂. Its top is a constrained structure, and no saddle.", "r²SCAN+rVV10": -1.63, "rev-vdW-DF2": -1.35, "optB88-vdW": -1.8, "HSE06-D3(BJ)": -1.47, "ωB97M-V": -1.61}, {"member": "amorphous Si₃N₄ with 4.3 NH₂ and 4.3 NH per nm²", "note": "[C₄H₁₀O₃Si]H* + Hf(NMe₂)₄ → [C₄H₁₀O₃Si]Hf(NMe₂)₃* + HNMe₂, where the inhibitor's group is in square brackets.", "r²SCAN+rVV10": -1.17, "rev-vdW-DF2": -1.02, "optB88-vdW": -1.49, "HSE06-D3(BJ)": -1.11, "ωB97M-V": -1.24}, {"member": "bare Ru(0001)", "note": "[C₄H₁₀O₃Si]H* + Hf(NMe₂)₄ → [C₄H₁₀O₃Si]Hf(NMe₂)₃* + HNMe₂, where the inhibitor's group is in square brackets. Its product has no bond to the surface, and may desorb. Somewhere on its path other bonds changed too, or an inhibitor was pushed up.", "r²SCAN+rVV10": 0.41, "rev-vdW-DF2": 0.49, "optB88-vdW": -0.05}, {"member": "bare W(110)", "note": "[C₄H₁₀O₃Si]H* + Hf(NMe₂)₄ → [C₄H₁₀O₃Si]Hf(NMe₂)₃* + HNMe₂, where the inhibitor's group is in square brackets.", "r²SCAN+rVV10": 0.6, "rev-vdW-DF2": 0.99, "optB88-vdW": 0.53}]}]}